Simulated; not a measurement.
{"material": "F-43m BAs(110) on P-4m2 AlInAs₂(112) [zincblende (110)]", "family": "junctions of semiconductors and insulators", "design": {"substrate": "AlInAs2", "film": "BAs", "fit": 1}, "method": "One abrupt interface between two stoichiometric slabs in vacuum, at 0 K, with the film strained to the substrate. Indices are on the axes of each space group's standard setting. Each crystal was relaxed beforehand in r²SCAN+rVV10 in VASP. The learned potential PET-MAD ranked its faces and endings, and with D3 chose the arrangement, and but for magnetic metals and some other magnets set the film's thinning and inner displacements and each slab's far face, which DFT holds as they are. r²SCAN+rVV10 in our DFT code (PAW, 480 eV, dipole correction) relaxed up to 6 Å on each side of the interface, and the same atoms of each slab alone, for up to three pairs of endings. The values are those of the pair with the highest work of separation less the cost of its two cuts, which is the potential's less what the bare slabs gain in DFT. Band edges are those of the unstrained bulk crystals in HSE06, plus any spin–orbit shift from r²SCAN in VASP, lined up by the atoms' potentials in each slab's middle, and followed to the interface along any field there.", "check_against_measurements": {"summary": "The valence offsets were compared with published measurements on 103 pairs, whatever face was measured, and the conduction offsets on 40, many of them derived from measured gaps. They were 0.91 and 0.93 eV off (root mean square). Half of the valence offsets were within 0.38 eV, but 19 missed by over 1 eV, and the worst by 3.9 eV. Sorted afterwards, those with a face that is said to be made neutral by a partly filled plane, or with a warning of a field, did no better than predicting no change, and those with a gap of over 6 eV were about 1.2 eV off. The work and the dipole are unchecked. About a fifth of the library was added after this comparison: most of its magnets, ordered alloys and semimetals, every crystal of over 24 atoms, and those with Pr, Nd or a noble gas.", "properties": {"valence offset": {"bar": "missed, with a mean error in a change of 0.92 eV, against a bar of 0.35 and 1.76 for predicting no change", "least_change_taken_as_resolved": "0.95 eV"}, "conduction offset": {"bar": "missed, with a mean error in a change of 0.70 eV, against a bar of 0.35 and 1.42 for predicting no change", "least_change_taken_as_resolved": "0.95 eV"}}}, "known_limit": "Our DFT code often warns that a k-mesh, which is shifted off Γ, lacks the crystal's symmetry. For 107 bulk crystals with that warning, the HSE06 gaps were within 0.1 eV of VASP's. Its effect on the slabs is untested.", "warnings": ["AlInAs₂ is a small ordered cell, which stands for a crystal whose mixed atoms are usually disordered. Its gap and band edges may differ from a random one's by a few tenths of an eV.", "Nothing tests how far the two crystals would react in time, or whether this interface could be grown. Other faces, endings or oxygen contents can give very different values."], "substrate": {"formula": "AlInAs2", "space_group": "P-4m2", "lattice_lengths_A": [4.14, 4.14, 5.898], "face": "(112)", "cells_in_the_ending": 1, "outer_planes_before_relaxing": "AlInAs₂, AlInAs₂ at 2.2 Å", "on_the_relaxed_bare_face": "each element's outermost atom lies at a depth of 0.0 Å for As, 0.7 Å for In and 0.8 Å for Al", "hse06_gap_eV": 1.4, "r2scan_rvv10_gap_without_spin_orbit_coupling_eV": 1.22, "spin_orbit_coupling_included": true, "bare_ionisation_energy_eV": 5.35, "bare_electron_affinity_eV": 3.95}, "film": {"formula": "BAs", "space_group": "F-43m", "lattice_lengths_A": [4.78, 4.78, 4.78], "face": "(110)", "cells_in_the_ending": 1, "outer_planes_before_relaxing": "BAs, BAs at 1.7 Å", "on_the_relaxed_bare_face": "each element's outermost atom lies at a depth of 0.0 Å for As and 0.5 Å for B", "note": "The lattice lengths are the unstrained crystal's, and the bare levels the strained film's.", "hse06_gap_eV": 1.75, "r2scan_rvv10_gap_without_spin_orbit_coupling_eV": 1.34, "spin_orbit_coupling_included": true, "bare_ionisation_energy_eV": 5.46, "bare_electron_affinity_eV": 3.7}, "fit": "3 cells of BAs(110) on 1 of AlInAs₂(112), with [1-1-2] along [1-10], in 48.7 Å² and 128 atoms; the film is strained by +0.4% and +0.0% in the plane and +0.1% along its normal", "values": {"valence_offset_eV": 0.58, "conduction_offset_eV": 0.94, "work_of_separation_J_per_m2": 1.39, "shortest_distance_across_A": 2.06, "interface_dipole_eV": 0.69, "alignment": "staggered (type II), with the lower conduction edge in AlInAs₂ and the higher valence edge in BAs"}, "standard_errors": {}, "definitions": {"valence_offset_eV": "The film's valence edge less the substrate's.", "conduction_offset_eV": "The film's conduction edge less the substrate's.", "work_of_separation_J_per_m2": "The energy to part the interface into two relaxed slabs, with the film still strained.", "shortest_distance_across_A": "The shortest distance between an atom of the substrate and one of the film.", "interface_dipole_eV": "How far joining raises the film's levels against the substrate's, from where a common vacuum level puts them."}, "search": ["the learned potential PET-MAD, with D3's dispersion, relaxed 32 placings, and has a work of separation of 1.36 J/m² for this one", "AlInAs₂ ends, before relaxing and in one cell of its face, in AlInAs₂, AlInAs₂ at 2.2 Å", "BAs ends, before relaxing and in one cell of its face, in BAs, BAs at 1.7 Å", "AlInAs₂'s indices are on its ordered cell's axes, and its (112) is the (110) face of its parent zincblende"], "other_endings": [], "bonding": "shortest distance across 2.06 Å (B–As, the film's atom first); contacts within 1.17 times their covalent radii and 0.7 Å of both atoms' shortest: B–As 4.1 per nm² at 2.06–2.24 Å, B–In 2.1 per nm² at 2.28 Å, As–Al 2.1 per nm² at 2.39 Å, As–As 2.1 per nm² at 2.66 Å, As–In 2.1 per nm² at 2.84 Å", "structure": {"cell_A": [[5.855, 0.0, 0.0], [0.0, 8.311, 0.0], [0.0, 0.0, 60.48]], "symbols": "As In Al As As In Al As As In Al As As In Al As As In Al As As In Al As As In Al As As In Al As As In Al As As In Al As As In Al As B As B As B As B As B As B As B As B As B As B As B As B As B As B As B As B As B As B As B As B As B As B As B As B As B As B As B As B As B As B As B As B As B As B As B As B As B As B As B As B As B As B As", "substrate_atoms": 44, "positions_from_the_learned_potential_A": [[4.31, 1.82, 7.73], [5.43, 4.05, 8.49], [5.42, 8.14, 8.54], [4.11, 6.2, 7.91], [1.46, 8.08, 10.06], [2.95, 1.93, 10.01], [2.93, 6.1, 10.06], [1.48, 4.1, 10.25], [4.37, 6.02, 12.1], [5.83, 8.2, 12.23], [5.84, 4.03, 12.23], [4.35, 2.05, 12.27], [1.46, 3.96, 14.19], [2.93, 6.12, 14.28], [2.93, 1.97, 14.28], [1.46, 8.29, 14.37], [4.39, 1.9, 16.27], [5.85, 4.06, 16.36], [0.0, 8.22, 16.36], [4.39, 6.23, 16.45], [1.46, 8.14, 18.35], [2.93, 2.0, 18.44], [2.93, 6.16, 18.44], [1.46, 4.17, 18.53], [4.39, 6.08, 20.42], [0.0, 8.25, 20.51], [5.85, 4.09, 20.51], [4.39, 2.11, 20.6], [1.46, 4.02, 22.5], [2.93, 6.19, 22.59], [2.93, 2.03, 22.59], [1.46, 0.04, 22.68], [4.37, 1.98, 24.56], [0.0, 4.11, 24.63], [5.8, 8.3, 24.63], [4.4, 6.26, 24.82], [1.5, 8.22, 26.53], [3.02, 2.04, 26.79], [2.78, 6.2, 26.71], [1.42, 4.19, 26.82], [3.5, 5.76, 29.09], [0.99, 0.3, 29.02], [5.54, 4.35, 28.6], [4.87, 2.03, 28.68], [3.15, 6.96, 52.22], [1.36, 7.77, 52.75], [4.35, 1.57, 50.92], [4.38, 7.82, 50.91], [3.37, 7.11, 49.21], [1.42, 7.8, 49.22], [0.45, 7.12, 47.53], [4.35, 7.81, 47.53], [3.38, 7.12, 45.84], [1.43, 7.81, 45.84], [0.45, 7.12, 44.15], [4.35, 7.81, 44.15], [3.38, 7.12, 42.46], [1.43, 7.81, 42.46], [4.35, 1.58, 40.77], [4.35, 7.81, 40.77], [3.38, 7.12, 39.08], [1.43, 7.81, 39.08], [0.45, 7.12, 37.38], [4.35, 7.81, 37.38], [3.38, 7.12, 35.69], [1.43, 7.81, 35.69], [0.45, 7.12, 34.02], [4.35, 7.82, 34.02], [3.34, 7.07, 32.38], [1.42, 7.85, 32.36], [0.43, 7.16, 30.73], [4.31, 7.67, 30.7], [5.11, 4.19, 52.22], [3.32, 5.0, 52.75], [0.45, 7.11, 50.92], [0.47, 5.05, 50.91], [5.33, 4.34, 49.21], [3.38, 5.03, 49.22], [2.4, 4.35, 47.53], [0.45, 5.04, 47.53], [5.33, 4.35, 45.84], [3.38, 5.04, 45.84], [2.4, 4.35, 44.15], [0.45, 5.04, 44.15], [5.33, 4.35, 42.46], [3.38, 5.04, 42.46], [0.45, 7.12, 40.77], [0.45, 5.04, 40.77], [5.33, 4.35, 39.08], [3.38, 5.04, 39.08], [2.4, 4.35, 37.38], [0.45, 5.04, 37.38], [5.33, 4.35, 35.69], [3.38, 5.04, 35.69], [2.41, 4.33, 34.02], [0.46, 5.03, 34.01], [5.37, 4.34, 32.3], [3.43, 5.02, 32.35], [2.5, 4.47, 30.61], [0.57, 5.12, 30.67], [1.2, 1.42, 52.22], [5.27, 2.23, 52.75], [2.4, 4.34, 50.92], [2.42, 2.28, 50.91], [1.42, 1.57, 49.21], [5.33, 2.26, 49.22], [4.35, 1.58, 47.53], [2.4, 2.27, 47.53], [1.43, 1.58, 45.84], [5.33, 2.27, 45.84], [4.35, 1.58, 44.15], [2.4, 2.27, 44.15], [1.43, 1.58, 42.46], [5.33, 2.27, 42.46], [2.4, 4.35, 40.77], [2.4, 2.27, 40.77], [1.43, 1.58, 39.08], [5.33, 2.27, 39.08], [4.35, 1.58, 37.38], [2.4, 2.27, 37.38], [1.43, 1.58, 35.69], [5.33, 2.27, 35.69], [4.34, 1.58, 33.99], [2.39, 2.28, 34.01], [1.41, 1.62, 32.32], [5.3, 2.24, 32.25], [4.19, 1.52, 30.55], [2.31, 2.29, 30.56]], "relaxed_positions_A": [[4.31, 1.82, 7.73], [5.43, 4.05, 8.49], [5.42, 8.14, 8.54], [4.11, 6.2, 7.91], [1.46, 8.08, 10.06], [2.95, 1.93, 10.01], [2.93, 6.1, 10.06], [1.48, 4.1, 10.25], [4.37, 6.02, 12.1], [5.83, 8.2, 12.23], [5.84, 4.03, 12.23], [4.35, 2.05, 12.27], [1.46, 3.96, 14.19], [2.93, 6.12, 14.28], [2.93, 1.97, 14.28], [1.46, 8.29, 14.37], [4.39, 1.9, 16.27], [5.85, 4.06, 16.36], [0.0, 8.22, 16.36], [4.39, 6.23, 16.45], [1.46, 8.14, 18.35], [2.93, 2.0, 18.44], [2.93, 6.16, 18.44], [1.46, 4.17, 18.53], [4.39, 6.08, 20.42], [0.0, 8.25, 20.51], [5.85, 4.09, 20.51], [4.39, 2.11, 20.6], [1.46, 4.02, 22.5], [2.93, 6.19, 22.59], [2.93, 2.03, 22.59], [1.46, 0.04, 22.68], [4.36, 1.99, 24.57], [0.0, 4.11, 24.63], [5.8, 8.31, 24.64], [4.4, 6.27, 24.81], [1.52, 8.22, 26.52], [3.01, 2.04, 26.82], [2.79, 6.2, 26.7], [1.41, 4.2, 26.82], [3.49, 5.75, 29.07], [1.03, 0.27, 29.03], [5.52, 4.34, 28.61], [4.9, 2.01, 28.69], [3.15, 6.96, 52.24], [1.36, 7.76, 52.76], [4.35, 1.57, 50.94], [4.37, 7.82, 50.93], [3.37, 7.11, 49.22], [1.42, 7.8, 49.24], [0.44, 7.11, 47.55], [4.35, 7.81, 47.55], [3.37, 7.11, 45.86], [1.42, 7.81, 45.86], [0.44, 7.11, 44.16], [4.35, 7.81, 44.16], [3.37, 7.11, 42.47], [1.42, 7.81, 42.47], [4.35, 1.57, 40.78], [4.35, 7.81, 40.78], [3.37, 7.11, 39.09], [1.42, 7.81, 39.09], [0.44, 7.11, 37.4], [4.35, 7.81, 37.4], [3.37, 7.11, 35.71], [1.42, 7.81, 35.71], [0.44, 7.12, 34.03], [4.35, 7.81, 34.03], [3.34, 7.08, 32.39], [1.41, 7.85, 32.37], [0.44, 7.17, 30.72], [4.31, 7.67, 30.71], [5.1, 4.19, 52.24], [3.31, 4.99, 52.76], [0.45, 7.11, 50.94], [0.47, 5.05, 50.93], [5.32, 4.34, 49.22], [3.37, 5.03, 49.24], [2.4, 4.34, 47.55], [0.44, 5.04, 47.55], [5.32, 4.34, 45.86], [3.37, 5.04, 45.86], [2.4, 4.34, 44.16], [0.44, 5.04, 44.16], [5.32, 4.34, 42.47], [3.37, 5.04, 42.47], [0.44, 7.11, 40.78], [0.44, 5.04, 40.78], [5.32, 4.34, 39.09], [3.37, 5.04, 39.09], [2.4, 4.34, 37.4], [0.44, 5.04, 37.4], [5.32, 4.34, 35.71], [3.37, 5.04, 35.71], [2.41, 4.33, 34.02], [0.46, 5.03, 34.02], [5.36, 4.34, 32.31], [3.42, 5.02, 32.35], [2.49, 4.45, 30.61], [0.57, 5.12, 30.67], [1.2, 1.42, 52.24], [5.26, 2.22, 52.76], [2.4, 4.34, 50.94], [2.42, 2.28, 50.93], [1.42, 1.57, 49.22], [5.32, 2.26, 49.24], [4.35, 1.57, 47.55], [2.4, 2.27, 47.55], [1.42, 1.57, 45.86], [5.32, 2.27, 45.86], [4.35, 1.57, 44.16], [2.4, 2.27, 44.16], [1.42, 1.57, 42.47], [5.32, 2.27, 42.47], [2.4, 4.34, 40.78], [2.4, 2.27, 40.78], [1.42, 1.57, 39.09], [5.32, 2.27, 39.09], [4.35, 1.57, 37.4], [2.4, 2.27, 37.4], [1.42, 1.57, 35.71], [5.32, 2.27, 35.71], [4.34, 1.58, 34.0], [2.38, 2.27, 34.02], [1.4, 1.62, 32.33], [5.29, 2.24, 32.26], [4.19, 1.51, 30.56], [2.32, 2.28, 30.56]], "largest_force_eV_per_A": 0.029}, "run_times": ["structure search with the learned potential PET-MAD and D3 (128 atoms): 235 s on 16 vCPUs (AMD EPYC).", "r²SCAN+rVV10 potentials and edges of a bulk crystal in our DFT code, 2 runs (2 to 4 atoms): 4 s each on 16 vCPUs (AMD EPYC).", "HSE06 band edges of a bulk crystal in our DFT code, 2 runs (2 to 4 atoms): 7 to 8 s each on 16 vCPUs (AMD EPYC, Intel Xeon).", "r²SCAN+rVV10 relaxation of a slab in our DFT code, 3 runs (44 to 128 atoms): 43 to 255 s each on 16 vCPUs (AMD EPYC).", "r²SCAN+rVV10 single point of a slab in our DFT code, 3 runs (44 to 128 atoms): 37 to 321 s each on 16 vCPUs (AMD EPYC, Intel Xeon)."]}